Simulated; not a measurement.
{"material": "F-43m BN(110) on P-3m1 GeSb₄Te₇(0001)", "family": "junctions of semiconductors and insulators", "design": {"substrate": "GeSb4Te7", "film": "BN F-43m", "fit": 1}, "method": "Our DFT code. r²SCAN+rVV10 with PAW at 480 eV and a dipole correction, on two stoichiometric slabs that meet at one interface, in vacuum. A metal's slab is about 12 Å thick, and another's about 18 to 22 Å, or less in the densest crystals. The learned potential PET-MAD, with D3, thins the strained film, relaxes each slab's far face, and searches the placings of a few stored endings. It moves a magnetic metal, and some other magnets, only as a whole, and those thin as a usual metal does. For up to three pairs of endings, DFT then relaxes up to 6 Å on each side of the interface, with the rest of the film rigid, and the same atoms of each slab alone. The values are those of the pair with the highest work of separation less the cost of its two cuts, which is the potential's less what the bare slabs gain in DFT. Band edges are the unstrained bulk crystals' in HSE06, plus spin–orbit shifts from r²SCAN in VASP where an element is as heavy as Cu (in a magnet, only with Se, Br, Te or I). They are lined up by the atoms' potentials in each slab's middle, and followed to the interface along any field there. Where a metal's carriers enter r²SCAN's own bands, they are read just behind the relaxed atoms. The crystals were relaxed once beforehand in VASP's r²SCAN+rVV10, and PET-MAD ranked their faces.", "check_against_measurements": {"summary": "The valence offsets were compared with published measurements on 103 pairs, whatever face was measured, and the conduction offsets on 40, many of them derived from measured gaps. They were 0.91 and 0.93 eV off (root mean square). Half of the valence offsets were within 0.38 eV, but 19 missed by over 1 eV, and the worst by 3.9 eV. Sorted afterwards, those with a face that is said to be made neutral by a partly filled plane, or with a warning of a field, did no better than predicting no change, and those with a gap of over 6 eV were about 1.2 eV off. The work and the dipole are unchecked. About a fifth of the library was added after this comparison: most of its magnets, ordered alloys and semimetals, every crystal of over 24 atoms, and those with Pr, Nd or a noble gas.", "properties": {"valence offset": {"bar": "missed, with a mean error in a change of 0.92 eV, against a bar of 0.35 and 1.76 for predicting no change", "least_change_taken_as_resolved": "0.95 eV"}, "conduction offset": {"bar": "missed, with a mean error in a change of 0.70 eV, against a bar of 0.35 and 1.42 for predicting no change", "least_change_taken_as_resolved": "0.95 eV"}}}, "known_limit": "Our DFT code often warns that a k-mesh, which is shifted off Γ, lacks the crystal's symmetry. For 107 bulk crystals with that warning, the HSE06 gaps were within 0.1 eV of VASP's. Its effect on the slabs is untested.", "no_result": "The band edges of bulk GeSb₄Te₇ couldn't be calculated, so no DFT was run on the interface. The electrons did not reach self-consistency.", "run_times": ["r²SCAN+rVV10 potentials and edges of a bulk crystal in our DFT code, 2 runs (2 to 12 atoms): 5 to 17 s each on 16 vCPUs (AMD EPYC).", "HSE06 band edges of a bulk crystal in our DFT code, 2 runs (2 to 12 atoms): 6 to 36 s each on 16 vCPUs (AMD EPYC).", "a step, with no result: 393 s on 16 vCPUs (AMD EPYC).", "structure search with the learned potential PET-MAD and D3 (236 atoms): 976 s on 16 vCPUs (AMD EPYC)."]}